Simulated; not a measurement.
{"formula": "AgIr4S8", "space_group": "C2/m", "property": "Bader charges", "method": {"name": "r²SCAN, with Bader's analysis of the density", "program": "our DFT code", "known_error": "In our tests on over 100 crystals, our DFT code's and VASP's mean charges of an element differed by 0.01 e in the median, and by about 0.3 e at most, in perchlorates, where our DFT code's match a calculation with all the electrons."}, "notes": ["Sites are numbered by element in the order of the structure's list, and are given only where an element's atoms differ by 0.05 e or more.", "A Bader charge is not an oxidation state: in a salt it's usually smaller, and in an alloy it also counts how the atoms share the space.", "Our own script averages the atoms' charges, and gives any maximum of the density on a bond between two like atoms of a non-metal or metalloid to those atoms.", "Electrons between the atoms, as in an electride, count as an atom's unless the density has a maximum there.", "The values leave out spin–orbit coupling."], "structure": {"cell": {"a": 15.057, "b": 3.568, "c": 10.179, "beta": 123.33}, "sites": [["Ag", "2a", 0, 0, 0], ["Ir", "4i", 0.1321, 0, 0.4539], ["Ir", "4i", 0.3476, 0, 0.1751], ["S", "4i", 0.0355, 0, 0.7888], ["S", "4i", 0.274, 0, 0.9004], ["S", "4i", 0.3178, 0, 0.6474], ["S", "4i", 0.4072, 0, 0.437]], "relaxed_in": "r²SCAN", "starting_structure": "a guess, made by putting other elements into another crystal's structure, and relaxing or resizing it with learned potentials"}, "values": {"mean_charges_e": {"Ag": 0.44, "Ir": 0.6, "S": -0.35}, "charges_of_unlike_sites_e": {"S1": -0.46, "S2": -0.36, "S3": -0.36, "S4": -0.23}, "mean_basin_volumes_Å3": {"Ag": 22.9, "Ir": 15.5, "S": 17.9}}, "ground_state": {"method": "r²SCAN", "program": "our DFT code", "energy_above_hull_meV_per_atom": 0, "magnetic_order": "none"}, "notes_on_the_results": {"notes": ["The remaining notes are on the crystal's structure and ground state.", "The ground state's Fermi level lies about 0.4 eV below a gap of about 0.8 eV, with 1 hole between them for every 13 atoms."]}, "run_times": {"this_property": ["Our DFT code, r²SCAN single point with Bader charges (13 atoms, 400 k-points): 15 s on 16 vCPUs (AMD EPYC)."]}}